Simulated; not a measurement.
{"property": "binding of a point defect to a dislocation", "host": "Cu", "host_structure": "fcc", "dislocation": "1/2⟨110⟩ edge dislocation", "burgers_vector": "1/2⟨110⟩, 2.52 Å long", "line": "⟨112⟩", "glide_plane": "{111}", "defect": "Os in place of Cu", "series": ["Substitutes for Cu, and its vacancy, at the 1/2⟨110⟩ edge dislocation in Cu, by defect", "Os in place of Cu at the dislocations of Cu, by dislocation", "Substitutional Os at the 1/2⟨110⟩ edge dislocation in fcc elements, by host"], "definition": "The defect's energy in the perfect crystal less that at its best place found at the core, each over the same cell without it, so that a positive value means attraction. The defect is defined by the atoms added and removed, and may take any shape.", "cell": "A periodic cell of 744 atoms, 8.7 Å long along the line, has two straight dislocations of opposite sign. Each lies 22 Å from the nearest other, and the cell was strained to cancel its mean normal stresses across the line, which leaves shear stresses of up to 0.7 GPa. Like dislocations repeat every 39 Å on a glide plane, which makes a split or spread core narrower than a lone one. One dislocation takes the defect.", "method": "Plane-wave PAW DFT in our DFT code, at 0 K, with no vibrations or spin–orbit coupling. Every run has a cutoff of 330 eV (the middle of its fade, and below the program's default for many elements), with our DFT code's larger frozen core for Cu, and Gaussian smearing of 0.25 eV. PBEsol relaxed the structures, at its own lattice. The values in r²SCAN and RPBE are single points on those, scaled to each one's own volume. Each supercell's energy follows our DFT code's search for lower electronic states, magnetic ones included. The reference is a perfect supercell of 288 atoms with the same length along the line. Forces are under 0.02 eV/Å, with the atoms over 10 Å across the line from the defect held, on a 1×1×2 k-mesh that is shifted by a quarter step. Half-shifted meshes of 2×2×7 and 3×3×7 in the two cells, run from the same moments with no new search, change PBEsol's binding by -0.12 eV, which is added to each method's value. They also decide between places within 0.08 eV.", "search": "At the core the learned potential PET-MAD made 47 relaxations, from unlike sites and from random leaps. DFT relaxed 5 structures: the lowest of those and some sites picked for their strain or bonding. The perfect crystal was searched likewise, with 1 in DFT.", "known_errors": "This kind of calculation narrowly missed its check against measurements. r²SCAN gave 9 of 13 bindings within a factor of 1.5 (median error 18%), while H in Al, N in Fe, O in Ta and Ag in Al were 36 to 70% too weak. Differences between like cases had 13 of 16 signs right, but a median error of 53%, where 50% was allowed. That covers only the hosts Al, Fe, Ni, Cu, Ag, Ta and W. In a test with embedded-atom potentials, this cell bound a vacancy 16% more strongly in Al and 26% more strongly in Cu than a cell over twice as wide. In 5 DFT repeats, a line at least half as long again changed the binding by 0.015 eV (3%) on average. In 11 random cases, a search twice as wide and from another seed changed none by over 0.03 eV (3%). On nine bindings in Al, Cu, Mo and W, eight of them in smaller cells, r²SCAN in VASP differed by 0.012 eV (2%) on average, and by at most 0.035 eV (9%). On 27 in Al, Nb and Ta it differed by 0.029 eV (4%) on average, and most for Fe, whose moments differed too: by 0.12 eV (14%) in Ta, and by 0.23 eV in Nb, where our DFT code found no binding. In 58 tests of r²SCAN, PBEsol and RPBE on small cells, these settings gave forces within 0.5% of those at 600 eV with the default cores.", "binding_energy_eV": {"PBEsol": 0.05, "r²SCAN": 0.05, "RPBE": -0.04}, "agreement": "They disagree on the sign. They span 0.09 eV, or 193% of their mean size.", "by_place": {"about": "PBEsol's binding at each unlike place that it relaxed, on the relaxations' mesh, plus the finer meshes' change of the best place's binding. So the other rows can be 0.1 eV off.", "columns": ["x from the core's middle (Å)", "y", "the clean site's volume (% over the crystal's)", "nearest atoms", "binding (eV)"], "rows": [[4.1, 1.3, 5.9, "13 Cu at 2.49–2.92 Å", 0.05], [2.8, 1.3, 5.2, "13 Cu at 2.49–3.09 Å", 0.03], [15.9, -0.4, 0.0, "12 Cu at 2.54–2.55 Å", -0.01, "between the dislocations"], [-4.8, -2.9, -2.6, "12 Cu at 2.48–2.57 Å", -0.14], [4.8, -0.8, -2.5, "12 Cu at 2.45–3.04 Å", -0.22]]}, "structures_in_PBEsol": {"about": "Of the main states. Atoms are given in Å from the guest, with z along the line, and at the core y normal to {111}. The crystal's nearest neighbours are 2.52 Å apart. A Löwdin charge depends on its basis, and suits only a comparison of the two places.", "clean_core": {"atoms_unlike_the_crystal's_by_common_neighbour_analysis_in_4.36_ang_of_line": {"bcc": 2, "hcp": 10, "other": 8}}, "at_the_core": {"ang_from_the_core's_middle": 4.3, "side": "away from the extra half-plane (stretched)", "clean_site's_Voronoi_volume_percent_over_the_crystal's": 5.9, "nearest_atoms": "13 Cu at 2.49–2.92 Å", "ang_off_its_site": 0.04, "host_atoms_that_moved_over_0.3_bonds": 0, "Lowdin_charge_e": -0.55, "moment_added_to_the_cell_muB": 0.0, "atoms": ["Os 0.00 0.00 0.00", "Cu -0.51 -2.14 -1.15", "Cu 0.72 -2.12 1.16", "Cu 1.29 2.10 0.61", "Cu 1.37 0.05 2.16", "Cu -1.39 2.05 0.63", "Cu -1.37 0.00 -2.17", "Cu -0.05 2.05 -1.57", "Cu 1.35 0.06 -2.24", "Cu -1.38 0.02 2.23", "Cu 2.68 0.12 -0.07", "Cu -2.70 0.03 0.05", "Cu -1.66 -2.06 0.98", "Cu 1.88 -2.01 -0.98", "Cu -0.05 2.04 2.79", "Cu 2.60 2.13 -1.60", "Cu -2.72 2.03 -1.55", "Cu -2.89 -2.05 -1.25"]}, "in_the_perfect_crystal": {"nearest_atoms": "12 Cu at 2.55 Å", "ang_off_its_site": 0.0, "host_atoms_that_moved_over_0.3_bonds": 0, "Lowdin_charge_e": -0.56, "moment_added_to_the_cell_muB": 0.0, "atoms": ["Os 0.00 0.00 0.00", "Cu 0.00 -2.08 1.47", "Cu 0.00 2.08 -1.47", "Cu 1.27 0.00 -2.20", "Cu -1.27 0.00 2.20", "Cu 1.28 0.00 2.20", "Cu -1.28 0.00 -2.20", "Cu 1.27 -2.08 -0.73", "Cu -1.27 2.08 0.73", "Cu 1.27 2.08 0.73", "Cu -1.28 -2.08 -0.73", "Cu 2.55 0.00 0.00", "Cu -2.55 0.00 0.00", "Cu 0.00 2.07 2.91", "Cu 0.00 -2.06 -2.91", "Cu -2.53 -2.06 1.46", "Cu 2.52 2.06 -1.46", "Cu 2.53 -2.06 1.46", "Cu -2.53 2.06 -1.46"]}}, "run_times": ["PBEsol relaxation of the host alone in the dipole's cell, with a search for lower electronic states, in our DFT code (744 atoms): 177 s on one H200.", "a search of a defect's sites and shapes, with the learned potential PET-MAD, 2 runs (288 to 744 atoms): 208 to 242 s each on 16 vCPUs (AMD EPYC).", "PBEsol relaxation of the defect in the dipole's cell, with a search for lower electronic states, in our DFT code, 4 runs (744 atoms): 177 to 192 s each on one H200.", "PBEsol relaxation of the defect in the dipole's cell, with a search for lower electronic states, in our DFT code (744 atoms): 193 s on one H100.", "PBEsol single point of the host alone in the dipole's cell, on a finer mesh, in our DFT code (744 atoms): 81 s on one H200.", "PBEsol single point of the defect in the dipole's cell, on a finer mesh, in our DFT code, 2 runs (744 atoms): 120 to 122 s each on one H100.", "r²SCAN single point of the defect in the dipole's cell, with a search for lower electronic states, in our DFT code (744 atoms): 332 s on one H100.", "r²SCAN single point of the host alone in the dipole's cell, with a search for lower electronic states, in our DFT code (744 atoms): 252 s on one H200.", "RPBE single point of the defect in the dipole's cell, with a search for lower electronic states, in our DFT code (744 atoms): 193 s on one H200.", "RPBE single point of the host alone in the dipole's cell, with a search for lower electronic states, in our DFT code (744 atoms): 149 s on one H200.", "PBEsol relaxation of the host alone in the perfect supercell, with a search for lower electronic states, in our DFT code (288 atoms): 675 s on 16 vCPUs (AMD EPYC).", "PBEsol relaxation of the defect in the perfect supercell, with a search for lower electronic states, in our DFT code (288 atoms): 1,324 s on 16 vCPUs (AMD EPYC).", "PBEsol single point of the host alone in the perfect supercell, on a finer mesh, in our DFT code (288 atoms): 26 s on one H200.", "PBEsol single point of the defect in the perfect supercell, on a finer mesh, in our DFT code (288 atoms): 31 s on one H100.", "r²SCAN single point of the defect in the perfect supercell, with a search for lower electronic states, in our DFT code (288 atoms): 2,492 s on 16 vCPUs (Intel Xeon).", "r²SCAN single point of the host alone in the perfect supercell, with a search for lower electronic states, in our DFT code (288 atoms): 1,146 s on 16 vCPUs (AMD EPYC).", "RPBE single point of the defect in the perfect supercell, with a search for lower electronic states, in our DFT code (288 atoms): 1,252 s on 16 vCPUs (AMD EPYC).", "RPBE single point of the host alone in the perfect supercell, with a search for lower electronic states, in our DFT code (288 atoms): 707 s on 16 vCPUs (AMD EPYC)."]}